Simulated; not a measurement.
{"material": "P2/c YTaO₄(010) on C2/m In₂Ge₂O₇(110)", "family": "junctions of semiconductors and insulators", "design": {"substrate": "In2Ge2O7", "film": "YTaO4", "fit": 1}, "method": "One abrupt interface between two stoichiometric slabs in vacuum, at 0 K, with the film strained to the substrate. Indices are on the axes of each space group's standard setting. Each crystal was relaxed beforehand in r²SCAN+rVV10 in VASP. The learned potential PET-MAD ranked its faces and endings, and with D3 chose the arrangement, and but for magnetic metals and some other magnets set the film's thinning and inner displacements and each slab's far face, which DFT holds as they are. r²SCAN+rVV10 in our DFT code (PAW, 480 eV, dipole correction) relaxed up to 6 Å on each side of the interface, and the same atoms of each slab alone, for up to three pairs of endings. The values are those of the pair with the highest work of separation less the cost of its two cuts, which is the potential's less what the bare slabs gain in DFT. Band edges are those of the unstrained bulk crystals in HSE06, plus any spin–orbit shift from r²SCAN in VASP, lined up by the atoms' potentials in each slab's middle, and followed to the interface along any field there.", "check_against_measurements": {"summary": "The valence offsets were compared with published measurements on 103 pairs, whatever face was measured, and the conduction offsets on 40, many of them derived from measured gaps. They were 0.91 and 0.93 eV off (root mean square). Half of the valence offsets were within 0.38 eV, but 19 missed by over 1 eV, and the worst by 3.9 eV. Sorted afterwards, those with a face that is said to be made neutral by a partly filled plane, or with a warning of a field, did no better than predicting no change, and those with a gap of over 6 eV were about 1.2 eV off. The work and the dipole are unchecked. About a fifth of the library was added after this comparison: most of its magnets, ordered alloys and semimetals, every crystal of over 24 atoms, and those with Pr, Nd or a noble gas.", "properties": {"valence offset": {"bar": "missed, with a mean error in a change of 0.92 eV, against a bar of 0.35 and 1.76 for predicting no change", "least_change_taken_as_resolved": "0.95 eV"}, "conduction offset": {"bar": "missed, with a mean error in a change of 0.70 eV, against a bar of 0.35 and 1.42 for predicting no change", "least_change_taken_as_resolved": "0.95 eV"}}}, "warnings": ["Nothing tests how far the two crystals would react in time, or whether this interface could be grown. Other faces, endings or oxygen contents can give very different values."], "substrate": {"formula": "In2Ge2O7", "space_group": "C2/m", "lattice_lengths_A": [6.693, 8.808, 4.938], "face": "(110)", "cells_in_the_ending": 1, "outer_planes_before_relaxing": "O₂, In at 0.5 Å, Ge at 0.9 Å, O at 1.8 Å", "on_the_relaxed_bare_face": "each element's outermost atom lies at a depth of 0.0 Å for O, 0.8 Å for In and 1.0 Å for Ge", "hse06_gap_eV": 3.88, "r2scan_rvv10_gap_without_spin_orbit_coupling_eV": 2.72, "spin_orbit_coupling_included": true, "bare_ionisation_energy_eV": 8.88, "bare_electron_affinity_eV": 5.0}, "film": {"formula": "YTaO4", "space_group": "P2/c", "lattice_lengths_A": [5.108, 5.432, 5.293], "face": "(010)", "cells_in_the_ending": 1, "outer_planes_before_relaxing": "O₂, Y at 0.8 Å, Ta at 1.2 Å, O₂ at 1.9 Å", "on_the_relaxed_bare_face": "each element's outermost atom lies at a depth of 0.0 Å for O, 1.0 Å for Y and 1.1 Å for Ta", "note": "The lattice lengths are the unstrained crystal's, and the bare levels the strained film's.", "hse06_gap_eV": 5.63, "r2scan_rvv10_gap_without_spin_orbit_coupling_eV": 4.56, "spin_orbit_coupling_included": true, "bare_ionisation_energy_eV": 8.63, "bare_electron_affinity_eV": 3.0}, "fit": "1 cell of YTaO₄(010) on 1 of In₂Ge₂O₇(110), with [100] along [001], in 27.1 Å² and 92 atoms; the film is strained by +4.5% and −3.5% in the plane and −0.2% along its normal", "values": {"valence_offset_eV": 0.05, "conduction_offset_eV": 1.81, "work_of_separation_J_per_m2": 2.16, "shortest_distance_across_A": 2.14, "interface_dipole_eV": -0.2, "alignment": "between types I and II, as the two valence edges are nearly level"}, "standard_errors": {}, "definitions": {"valence_offset_eV": "The film's valence edge less the substrate's.", "conduction_offset_eV": "The film's conduction edge less the substrate's.", "work_of_separation_J_per_m2": "The energy to part the interface into two relaxed slabs, with the film still strained.", "shortest_distance_across_A": "The shortest distance between an atom of the substrate and one of the film.", "interface_dipole_eV": "How far joining raises the film's levels against the substrate's, from where a common vacuum level puts them."}, "search": ["the learned potential PET-MAD, with D3's dispersion, relaxed 32 placings, and has a work of separation of 2.12 J/m² for this one", "In₂Ge₂O₇ ends, before relaxing and in one cell of its face, in O₂, In at 0.5 Å, Ge at 0.9 Å, O at 1.8 Å", "YTaO₄ ends, before relaxing and in one cell of its face, in O₂, Y at 0.8 Å, Ta at 1.2 Å, O₂ at 1.9 Å"], "other_endings": [], "bonding": "shortest distance across 2.14 Å (O–In, the film's atom first); contacts within 1.17 times their covalent radii and 0.7 Å of both atoms' shortest: O–In 7.4 per nm² at 2.14–2.25 Å, Y–O 7.4 per nm² at 2.33–2.35 Å", "structure": {"cell_A": [[4.938, 0.0, 0.0], [-0.714, 5.485, 0.0], [0.0, 0.0, 56.0]], "symbols": "O O In Ge O O O Ge In O O O O In Ge O O O Ge In O O O O In Ge O O O Ge In O O O O In Ge O O O Ge In O O O O Y Ta O O O O Ta Y O O O O Y Ta O O O O Ta Y O O O O Y Ta O O O O Ta Y O O O O Y Ta O O O O Ta Y O O", "substrate_atoms": 44, "positions_from_the_learned_potential_A": [[-0.17, 2.61, 7.06], [2.97, 0.14, 7.31], [1.26, 3.89, 7.84], [3.79, 1.52, 8.04], [2.63, 2.59, 8.86], [-0.03, 0.96, 9.27], [0.61, 4.07, 9.81], [-0.31, 5.36, 10.56], [2.07, 2.87, 10.93], [1.34, 0.97, 11.56], [3.22, 4.68, 11.36], [0.87, 3.91, 12.43], [3.5, 2.07, 12.44], [2.8, 0.14, 12.97], [4.47, 3.22, 13.34], [3.5, 4.42, 14.19], [0.33, 2.31, 14.58], [2.09, 0.2, 14.97], [1.12, 1.39, 15.81], [2.8, 4.48, 16.19], [2.09, 2.55, 16.71], [4.73, 0.71, 16.73], [2.29, 0.01, 17.68], [4.22, 3.66, 17.69], [3.51, 1.73, 18.22], [0.25, 4.81, 18.6], [-0.01, 0.53, 19.44], [1.04, 3.9, 19.83], [2.8, 1.78, 20.22], [1.83, 2.98, 21.06], [4.22, 0.58, 21.44], [2.8, 4.14, 21.96], [0.5, 2.3, 21.98], [3.04, 1.57, 22.96], [-0.01, 5.25, 22.92], [4.22, 3.32, 23.47], [1.67, 0.9, 23.83], [0.74, 2.14, 24.66], [1.63, 5.39, 25.07], [3.54, 3.38, 25.49], [2.53, 4.59, 26.3], [0.11, 2.2, 26.65], [4.29, 0.23, 27.15], [1.29, 3.91, 27.33], [1.39, 3.81, 48.94], [3.95, 0.59, 48.94], [0.21, 2.2, 47.98], [2.31, 4.94, 47.83], [1.66, 0.7, 47.09], [3.69, 3.7, 47.1], [4.01, 0.94, 46.27], [1.34, 3.46, 46.28], [2.68, 2.2, 45.6], [-0.15, 4.95, 45.23], [3.79, 3.05, 44.39], [1.56, 1.35, 44.39], [1.19, 4.14, 43.52], [4.16, 0.27, 43.51], [0.21, 2.2, 42.69], [2.32, 4.94, 42.27], [1.69, 0.71, 41.55], [3.67, 3.69, 41.56], [4.03, 0.95, 40.92], [1.33, 3.45, 40.92], [2.68, 2.2, 40.2], [-0.15, 4.94, 39.78], [3.8, 3.01, 38.96], [1.55, 1.39, 38.96], [1.19, 4.14, 38.1], [4.16, 0.27, 38.1], [0.21, 2.2, 37.27], [2.32, 4.94, 36.85], [1.69, 0.71, 36.13], [3.67, 3.69, 36.14], [4.03, 0.95, 35.5], [1.33, 3.45, 35.51], [2.68, 2.2, 34.78], [-0.15, 4.94, 34.37], [3.8, 3.01, 33.55], [1.55, 1.39, 33.54], [1.2, 4.12, 32.68], [4.15, 0.28, 32.68], [0.2, 2.2, 31.85], [2.33, 4.93, 31.45], [1.69, 0.71, 30.72], [3.65, 3.66, 30.76], [4.01, 0.9, 30.05], [1.32, 3.42, 30.1], [2.63, 2.16, 29.36], [-0.11, 4.91, 28.93], [3.83, 3.01, 28.21], [1.59, 1.3, 28.1]], "relaxed_positions_A": [[-0.17, 2.61, 7.06], [2.97, 0.14, 7.31], [1.26, 3.89, 7.84], [3.79, 1.52, 8.04], [2.63, 2.59, 8.86], [-0.03, 0.96, 9.27], [0.61, 4.07, 9.81], [-0.31, 5.36, 10.56], [2.07, 2.87, 10.93], [1.34, 0.97, 11.56], [3.22, 4.68, 11.36], [0.87, 3.91, 12.43], [3.5, 2.07, 12.44], [2.8, 0.14, 12.97], [4.47, 3.22, 13.34], [3.5, 4.42, 14.19], [0.33, 2.31, 14.58], [2.09, 0.2, 14.97], [1.12, 1.39, 15.81], [2.8, 4.48, 16.19], [2.09, 2.55, 16.71], [4.73, 0.71, 16.73], [2.29, 0.01, 17.68], [4.22, 3.66, 17.69], [3.51, 1.73, 18.22], [0.25, 4.81, 18.6], [-0.01, 0.53, 19.44], [1.04, 3.9, 19.83], [2.8, 1.78, 20.22], [1.83, 2.98, 21.06], [4.22, 0.58, 21.44], [2.8, 4.14, 21.96], [0.5, 2.3, 21.98], [3.04, 1.57, 22.96], [-0.01, 5.25, 22.9], [4.23, 3.33, 23.47], [1.68, 0.89, 23.82], [0.75, 2.12, 24.66], [1.63, 5.34, 25.04], [3.55, 3.37, 25.49], [2.54, 4.58, 26.29], [0.12, 2.19, 26.65], [4.29, 0.23, 27.14], [1.29, 3.91, 27.32], [1.39, 3.81, 48.94], [3.95, 0.59, 48.94], [0.21, 2.2, 47.97], [2.32, 4.94, 47.83], [1.66, 0.7, 47.09], [3.69, 3.7, 47.09], [4.01, 0.94, 46.27], [1.34, 3.46, 46.27], [2.68, 2.2, 45.59], [-0.15, 4.95, 45.23], [3.79, 3.05, 44.39], [1.56, 1.35, 44.39], [1.19, 4.14, 43.51], [4.16, 0.27, 43.51], [0.21, 2.2, 42.69], [2.32, 4.94, 42.27], [1.69, 0.71, 41.55], [3.67, 3.69, 41.55], [4.03, 0.95, 40.92], [1.33, 3.45, 40.92], [2.68, 2.2, 40.2], [-0.15, 4.94, 39.78], [3.81, 3.01, 38.96], [1.55, 1.39, 38.96], [1.19, 4.14, 38.09], [4.16, 0.27, 38.09], [0.21, 2.2, 37.27], [2.32, 4.94, 36.85], [1.69, 0.71, 36.13], [3.67, 3.69, 36.14], [4.03, 0.95, 35.5], [1.33, 3.45, 35.5], [2.68, 2.2, 34.78], [-0.15, 4.94, 34.36], [3.81, 3.01, 33.54], [1.55, 1.39, 33.54], [1.2, 4.13, 32.68], [4.15, 0.28, 32.67], [0.2, 2.2, 31.85], [2.33, 4.93, 31.44], [1.68, 0.71, 30.72], [3.65, 3.65, 30.75], [4.01, 0.9, 30.05], [1.31, 3.42, 30.1], [2.63, 2.16, 29.37], [-0.11, 4.91, 28.93], [3.83, 3.01, 28.2], [1.6, 1.29, 28.09]], "largest_force_eV_per_A": 0.069}, "run_times": ["structure search with the learned potential PET-MAD and D3 (92 atoms): 291 s on 16 vCPUs (AMD EPYC).", "r²SCAN+rVV10 potentials and edges of a bulk crystal in our DFT code, 2 runs (11 to 12 atoms): 4 to 6 s each on 16 vCPUs (AMD EPYC).", "HSE06 band edges of a bulk crystal in our DFT code, 2 runs (11 to 12 atoms): 12 to 14 s each on 16 vCPUs (AMD EPYC, Intel Xeon).", "r²SCAN+rVV10 relaxation of a slab in our DFT code, 3 runs (44 to 92 atoms): 84 to 395 s each on 16 vCPUs (Intel Xeon).", "r²SCAN+rVV10 single point of a slab in our DFT code, 3 runs (44 to 92 atoms): 24 to 119 s each on 16 vCPUs (AMD EPYC, Intel Xeon)."]}